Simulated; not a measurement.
{"material": "I4/mmm Ca₄As₂O(001) on Fm-3m PbSe(100)", "family": "junctions of semiconductors and insulators", "design": {"substrate": "PbSe", "film": "Ca4As2O", "fit": 1}, "method": "One abrupt interface between two stoichiometric slabs in vacuum, at 0 K, with the film strained to the substrate. Indices are on the axes of each space group's standard setting. Each crystal was relaxed beforehand in r²SCAN+rVV10 in VASP. The learned potential PET-MAD ranked its faces and endings, and with D3 chose the arrangement, and but for magnetic metals and some other magnets set the film's thinning and inner displacements and each slab's far face, which DFT holds as they are. r²SCAN+rVV10 in our DFT code (PAW, 480 eV, dipole correction) relaxed up to 6 Å on each side of the interface, and the same atoms of each slab alone, for up to three pairs of endings. The values are those of the pair with the highest work of separation less the cost of its two cuts, which is the potential's less what the bare slabs gain in DFT. Band edges are those of the unstrained bulk crystals in HSE06, plus any spin–orbit shift, lined up by the atoms' potentials in each slab's middle, and followed to the interface along any field there. The spin–orbit shifts of PbSe are HSE06's own, on that build. They're how far the whole zone's edges move, against the mean potential, when the coupling is turned on. The spin–orbit shifts of Ca₄As₂O are from r²SCAN in VASP.", "check_against_measurements": {"summary": "The valence offsets were compared with published measurements on 103 pairs, whatever face was measured, and the conduction offsets on 40, many of them derived from measured gaps. They were 0.91 and 0.93 eV off (root mean square). Half of the valence offsets were within 0.38 eV, but 19 missed by over 1 eV, and the worst by 3.9 eV. Sorted afterwards, those with a face that is said to be made neutral by a partly filled plane, or with a warning of a field, did no better than predicting no change, and those with a gap of over 6 eV were about 1.2 eV off. The work and the dipole are unchecked. About a fifth of the library was added after this comparison: most of its magnets, ordered alloys and semimetals, every crystal of over 24 atoms, and those with Pr, Nd or a noble gas.", "properties": {"valence offset": {"bar": "missed, with a mean error in a change of 0.92 eV, against a bar of 0.35 and 1.76 for predicting no change", "least_change_taken_as_resolved": "0.95 eV"}, "conduction offset": {"bar": "missed, with a mean error in a change of 0.70 eV, against a bar of 0.35 and 1.42 for predicting no change", "least_change_taken_as_resolved": "0.95 eV"}}}, "known_limit": "Our DFT code often warns that a k-mesh, which is shifted off Γ, lacks the crystal's symmetry. For 107 bulk crystals with that warning, the HSE06 gaps were within 0.1 eV of VASP's. Its effect on the slabs is untested.", "warnings": ["Nothing tests how far the two crystals would react in time, or whether this interface could be grown. Other faces, endings or oxygen contents can give very different values."], "caution": "Some of these results are doubtful; see the notes after them.", "substrate": {"formula": "PbSe", "space_group": "Fm-3m", "lattice_lengths_A": [6.145, 6.145, 6.145], "face": "(100)", "cells_in_the_ending": 1, "outer_planes_before_relaxing": "PbSe, PbSe at 3.1 Å", "on_the_relaxed_bare_face": "each element's outermost atom lies at a depth of 0.0 Å for Se and 0.0 Å for Pb", "hse06_gap_eV": 0.15, "r2scan_rvv10_gap_without_spin_orbit_coupling_eV": 0.57, "spin_orbit_coupling_included": true, "bare_ionisation_energy_eV": 4.46, "bare_electron_affinity_eV": 4.3}, "film": {"formula": "Ca4As2O", "space_group": "I4/mmm", "lattice_lengths_A": [4.53, 4.53, 15.358], "face": "(001)", "cells_in_the_ending": 1, "outer_planes_before_relaxing": "Ca, As at 0.5 Å, Ca₂O at 2.6 Å", "on_the_relaxed_bare_face": "each element's outermost atom lies at a depth of 0.0 Å for Ca, 0.4 Å for As and 2.5 Å for O", "note": "The lattice lengths are the unstrained crystal's, and the bare levels the strained film's.", "hse06_gap_eV": 1.86, "r2scan_rvv10_gap_without_spin_orbit_coupling_eV": 1.55, "spin_orbit_coupling_included": true, "bare_ionisation_energy_eV": 3.57, "bare_electron_affinity_eV": 1.71}, "fit": "1 cell of Ca₄As₂O(001) on 1 of PbSe(100), with [100] along [011], in 18.9 Å² and 37 atoms; the film is strained by −4.1% and −4.1% in the plane and +2.1% along its normal", "values": {"valence_offset_eV": -0.32, "conduction_offset_eV": 1.39, "work_of_separation_J_per_m2": 1.13, "shortest_distance_across_A": 2.82, "interface_dipole_eV": -1.21, "alignment": "straddling (type I), with the lower conduction edge in PbSe and the higher valence edge in PbSe"}, "standard_errors": {}, "definitions": {"valence_offset_eV": "The film's valence edge less the substrate's.", "conduction_offset_eV": "The film's conduction edge less the substrate's.", "work_of_separation_J_per_m2": "The energy to part the interface into two relaxed slabs, with the film still strained.", "shortest_distance_across_A": "The shortest distance between an atom of the substrate and one of the film.", "interface_dipole_eV": "How far joining raises the film's levels against the substrate's, from where a common vacuum level puts them."}, "search": ["the learned potential PET-MAD, with D3's dispersion, relaxed 32 placings, and has a work of separation of 1.18 J/m² for this one", "PbSe ends, before relaxing and in one cell of its face, in PbSe, PbSe at 3.1 Å", "Ca₄As₂O ends, before relaxing and in one cell of its face, in Ca, As at 0.5 Å, Ca₂O at 2.6 Å"], "other_endings": [], "bonding": "shortest distance across 2.82 Å (Ca–Se, the film's atom first); contacts within 1.17 times their covalent radii and 0.7 Å of both atoms' shortest: Ca–Se 5.3 per nm² at 2.82 Å", "structure": {"cell_A": [[4.345, 0.0, 0.0], [0.0, 4.345, 0.0], [0.0, 0.0, 60.48]], "symbols": "Pb Se Pb Se Pb Se Pb Se Pb Se Pb Se Pb Se Pb Se Ca As Ca Ca O As Ca Ca As Ca Ca O As Ca Ca As Ca Ca O As Ca", "substrate_atoms": 16, "positions_from_the_learned_potential_A": [[2.17, 2.17, 7.69], [4.34, 4.34, 7.67], [4.34, 4.34, 10.57], [2.17, 2.17, 10.58], [2.17, 2.17, 13.78], [0.0, 0.0, 13.78], [0.0, 0.0, 16.85], [2.17, 2.17, 16.85], [2.17, 2.17, 19.93], [0.0, 0.0, 19.93], [0.0, 0.0, 23.0], [2.17, 2.17, 23.0], [2.17, 2.17, 26.05], [0.01, 0.0, 26.06], [0.01, 0.0, 29.29], [2.19, 2.16, 29.11], [2.19, 2.17, 52.81], [0.02, 4.34, 52.37], [2.2, 4.34, 50.2], [0.02, 2.16, 50.21], [2.2, 2.16, 50.27], [0.03, 4.34, 48.04], [2.2, 2.17, 47.5], [0.02, 4.34, 45.06], [2.2, 2.16, 44.53], [0.02, 2.17, 42.36], [2.2, 4.34, 42.36], [0.03, 4.34, 42.36], [2.2, 2.17, 40.2], [0.02, 4.34, 39.66], [2.2, 2.17, 37.23], [0.02, 4.34, 36.69], [2.2, 4.34, 34.55], [0.02, 2.17, 34.56], [2.2, 2.16, 34.51], [0.02, 4.34, 32.38], [2.19, 2.16, 31.93]], "relaxed_positions_A": [[2.17, 2.17, 7.69], [4.34, 4.34, 7.67], [4.34, 4.34, 10.57], [2.17, 2.17, 10.58], [2.17, 2.17, 13.78], [0.0, 0.0, 13.78], [0.0, 0.0, 16.85], [2.17, 2.17, 16.85], [2.17, 2.17, 19.93], [0.0, 0.0, 19.93], [0.0, 0.0, 23.0], [2.17, 2.17, 23.0], [2.18, 2.17, 26.02], [0.01, -0.0, 26.07], [0.01, -0.0, 29.24], [2.19, 2.17, 29.1], [2.19, 2.17, 52.85], [0.02, 4.34, 52.41], [2.19, 4.34, 50.25], [0.02, 2.17, 50.25], [2.19, 2.17, 50.31], [0.02, 4.34, 48.08], [2.19, 2.17, 47.54], [0.02, 4.34, 45.11], [2.19, 2.17, 44.57], [0.02, 2.17, 42.41], [2.19, 4.34, 42.41], [0.02, 4.34, 42.41], [2.19, 2.17, 40.24], [0.02, 4.34, 39.7], [2.19, 2.17, 37.27], [0.02, 4.34, 36.73], [2.19, 4.34, 34.58], [0.02, 2.17, 34.58], [2.19, 2.17, 34.61], [0.02, 4.34, 32.41], [2.19, 2.17, 31.91]], "largest_force_eV_per_A": 0.035}, "notes_on_the_results": {"warnings": ["Spin–orbit coupling may close or invert PbSe's gap, so its edges may be out by a few tenths of an eV.", "In the slab of Ca₄As₂O, the elements' potentials have shifted from the bulk's by amounts that differ by 0.30 eV, and their mean places its edges.", "The comparison with measurements had no search of the whole zone, and took every spin–orbit shift from r²SCAN, so it doesn't test how the edges of PbSe are found here."]}, "run_times": ["structure search with the learned potential PET-MAD and D3 (37 atoms): 128 s on 16 vCPUs (Intel Xeon).", "r²SCAN+rVV10 potentials and edges of a bulk crystal in our DFT code, 2 runs (2 to 7 atoms): 4 to 5 s each on 16 vCPUs (AMD EPYC).", "HSE06 band edges of a bulk crystal in our DFT code, 2 runs (2 to 7 atoms): 6 to 9 s each on 16 vCPUs (AMD EPYC).", "r²SCAN+rVV10 relaxation of a slab in our DFT code, 3 runs (16 to 37 atoms): 17 to 212 s each on 16 vCPUs (AMD EPYC, Intel Xeon).", "r²SCAN+rVV10 single point of a slab in our DFT code, 3 runs (16 to 37 atoms): 12 to 114 s each on 16 vCPUs (AMD EPYC, Intel Xeon).", "HSE06 band edges of PbSe, at listed points and over the zone, in our DFT code (2 atoms): 9 s on 16 vCPUs (Intel Xeon).", "HSE06 band edges of PbSe over the zone, without and with spin–orbit coupling, each started from r²SCAN, in our DFT code (2 atoms): 41 s on 16 vCPUs (Intel Xeon).", "HSE06 band edges of Ca₄As₂O, at listed points and over the zone, in our DFT code (7 atoms): 11 s on 16 vCPUs (AMD EPYC)."]}